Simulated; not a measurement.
{"reaction": "Mo((CH3)3CN)2(N(CH3)2)2 + NH3 → Mo((CH3)3CNH)((CH3)3CN)(N(CH3)2)2(NH2)", "what": "Addition in the gas: the H–NH2 bond of NH3 adds across Mo=(CH3)3CN, with NH2 going to Mo.", "abbreviations": {"(CH3)3CN": "tert-butylimido, bound by N"}, "about": "One reaction of two uncharged molecules in the gas. The first is a precursor for atomic layer or chemical vapour deposition, a fragment of one or the product of its earlier exchanges, and the other a co-reactant, etchant, by-product or radical that it may meet. Such reactions run where doses overlap, and are only analogues of those on a surface. The reaction was listed by rule, so the same pair may react faster in another way, and its molecules may never have been made. Each is taken as a monomer, though some, such as BH3 and many of Al's, dimerise. Formulas show which atoms are joined, and no multiple bonds.", "method": {"program": "PySCF 2.15.1, in Gaussian basis sets with density fitting. Elements beyond Kr have scalar-relativistic core potentials, and lighter ones no relativity.", "search": "The learned potential OrbMol-v2 searched each molecule's shapes, conformers and spins. It sought the path from random guesses with the bonds half made, and by drawing the free molecules together, and followed each saddle down on both sides. Isomers of one complex are taken to interconvert freely.", "structures": "The lowest few forms of each molecule and the lowest path's saddles were relaxed in ωB97X-D3(BJ), in def2-TZVP with def2-SVP on C and H. So were that path's intermediates, and the reactants' complex and the deepest one where the potential binds them by over 34 kJ/mol, in one whole spin. That functional also gave the harmonic vibrations (by finite differences), the dipoles, the Mayer bond orders and the Hirshfeld charges, whose free atoms are spherical, spin-restricted Hartree–Fock ones.", "energies": "Single points on those structures in def2-TZVPD, with no counterpoise correction. ωB97M-V is the main method, and each molecule has the spin that is lowest in it. Open shells are unrestricted, and so is a singlet saddle, pair's complex or molecule with a partly filled d shell, where ωB97X-D3(BJ) finds that lower. Those states were tested for stability only in that functional, from which the others start. The d⁰ molecules of Cr, Ru and Os were tested too, unless a doubt says otherwise, but are taken as open shells only where all four functionals prefer that by 8 kJ/mol or more, since exact exchange favours it. Other singlet molecules are restricted and untested. r²SCAN has no exact exchange, and usually puts barriers too low. Spin–orbit coupling is left out, but for the levels of free O, OH and halogen atoms, which are from separate first-order PBE0 runs in our DFT code.", "thermal_terms": "Ideal gases at 1 bar, of rigid rotors with unscaled harmonic vibrations, each in one conformer. The entropy of modes under about 100 cm⁻¹ is damped by Grimme's formula. All the methods share these terms.", "rates": "Transition-state theory from the free reactants over each saddle, with Eckart's tunnelling. That is in series with their meeting, as hard spheres 5 Å across, and with the products' parting, by detailed balance with such a meeting (or for a single product, with its falling apart at kT/h). They're forward rates, in the limit of high pressure, with any complex in a steady state. An error of 10 kJ/mol changes one eightfold at 300 °C. The shared entropies' error can be tenfold too, and isn't in the spread."}, "known_errors": ["Against measurements on small molecules, ωB97M-V missed three of our five marks. Its reaction enthalpies are off by 7 kJ/mol on average (8%) in 27 cases with no transition metal, which passed, and by 20 (24%) in 14 with one, which missed. Its 16 rates of abstraction are off threefold on average, which passed. Its 12 other rates are off twentyfold, and their changes between like cases by 106%, which missed. The worst are its only two of transition metals: Ti(NMe2)4 with NH3 is ten million times too slow, for no known reason, and Fe(CO)4 with H2, which changes spin, 20,000 times too fast. Its 20 activation energies are off by 7 kJ/mol (42%), which missed. In that order CCSD(T), which lacks that Ti case, is off by 6%, 16%, elevenfold, eightfold and 21%. Four more cases have no calculated rate. Nearly all the rates are of silanes and germanes, and none is of Mo, W, Ru, Rh or Ir, nor of an exchange between centres, a silylation, an addition to an oxo or a transfer of O.", "In 47 random cases with a rate, most of them small, a separate search from other random starts gave one over ten times higher in 1 (2%), by 300,000 times, and over ten times lower in 2.", "DFT refines only the potential's lowest saddle for a stage, unless that fails. "], "molecules": {"Mo((CH3)3CN)2(N(CH3)2)2": {"spin": "singlet", "charges_e": ["Mo +0.76"], "dipole_D": 0.44, "symmetry_number": 2}, "NH3": {"spin": "singlet", "reacting_bonds": ["H–N 1.01 Å, order 1.00"], "dipole_D": 1.7, "symmetry_number": 3}, "Mo((CH3)3CNH)((CH3)3CN)(N(CH3)2)2(NH2)": {"spin": "singlet", "reacting_bonds": ["Mo–N 1.97 Å, order 1.17", "H–N 1.01 Å, order 0.93"], "charges_e": ["Mo +0.81"], "dipole_D": 2.23, "symmetry_number": 1}}, "the_parted_bond_in_the_product": "H–N 3.79 Å, order 0.00", "reaction_enthalpy_at_298_K_kJ_mol": {"ωB97M-V": 28.9, "PW6B95-D3(BJ)": 27.4, "PBE0-D3(BJ)": 29.5, "r²SCAN-D4": 19.8, "range": "9.7 kJ/mol, 37% of their mean size", "signs": "agree"}, "of_which_zero_point_kJ_mol": 16.0, "reaction_entropy_at_298_K_J_mol_K": -191.8, "ωB97M-V_reaction_free_energy_at_1_bar_kJ_mol": {"100 °C": 99.6, "200 °C": 117.3, "300 °C": 134.5, "400 °C": 151.3}, "paths": [{"whole_spin": "singlet", "tries": 200, "path": "The lowest found. A lower one may exist.", "stages": [{"saddle_between": "the reactants' complex and the product, by descents on the potential, whose saddle is like this one", "imaginary_mode_cm-1": "1410i", "enthalpy_over_the_free_reactants_at_298_K_kJ_mol": {"ωB97M-V": 99.7, "PW6B95-D3(BJ)": 100.5, "PBE0-D3(BJ)": 95.1, "r²SCAN-D4": 89.2, "range": "11.3 kJ/mol, 12% of their mean size", "signs": "agree"}, "of_which_zero_point_kJ_mol": 1.3, "entropy_at_298_K_J_mol_K": -188.7, "parting": ["H–N 1.37 Å, order 0.40"], "forming": ["Mo–N 2.36 Å, order 0.54", "H–N 1.21 Å, order 0.49"], "other_bonds_between_the_two": ["Mo–H 2.18 Å, order 0.14"], "charge_on_the_first_reactants_atoms_e": 0.14, "structure_Å": "Mo 0.00 0.00 0.00; C -1.40 2.55 -2.59; H -2.33 2.27 -2.08; H -1.67 3.01 -3.56; H -0.88 3.30 -1.98; C -0.52 1.32 -2.82; C 0.77 1.71 -3.55; H 1.43 0.84 -3.68; H 0.53 2.12 -4.54; H 1.33 2.48 -2.99; C -1.28 0.26 -3.63; H -2.21 -0.03 -3.12; H -0.67 -0.64 -3.78; H -1.55 0.67 -4.62; N -0.20 0.75 -1.53; C 3.29 1.47 -0.58; H 3.78 0.55 -0.22; H 2.73 1.23 -1.50; H 4.07 2.21 -0.83; C 2.34 2.01 0.49; C 1.64 3.29 0.00; H 1.04 3.07 -0.89; H 2.38 4.07 -0.25; H 0.97 3.68 0.78; C 3.12 2.31 1.78; H 2.44 2.67 2.57; H 3.89 3.08 1.60; H 3.62 1.40 2.15; N 1.34 1.00 0.81; C -2.00 0.70 2.16; H -2.61 -0.03 2.72; H -2.54 1.66 2.16; H -1.05 0.85 2.69; N -1.76 0.25 0.80; C -2.98 0.24 0.01; H -3.40 1.26 -0.10; H -3.75 -0.39 0.49; H -2.79 -0.17 -0.99; C 1.07 -2.06 -1.97; H 0.44 -2.69 -2.63; H 1.29 -1.12 -2.49; H 2.03 -2.59 -1.82; N 0.42 -1.80 -0.70; C 0.17 -3.04 0.02; H 1.12 -3.53 0.33; H -0.37 -3.75 -0.64; H -0.44 -2.87 0.91; N 0.61 -0.91 2.09; H 1.28 0.24 1.75; H 1.20 -1.73 2.07; H -0.04 -1.02 2.86"}]}], "rates": {"°C": [100, 200, 300, 400], "log10_rate_constant_cm3_per_molecule_and_s": {"ωB97M-V": [-29.4, -26.5, -24.4, -22.9], "PW6B95-D3(BJ)": [-29.5, -26.5, -24.5, -22.9], "PBE0-D3(BJ)": [-28.8, -25.9, -24.0, -22.5], "r²SCAN-D4": [-28.0, -25.3, -23.4, -22.1], "range": [1.5, 1.2, 1.1, 0.8]}, "ωB97M-V_log10_chance_per_collision": [-20.2, -17.2, -15.2, -13.7], "ωB97M-V_limited_at_300_°C_by": "a saddle", "ωB97M-V_tunnelling_factor_at_the_highest_saddle": [4.6, 2.4, 1.8, 1.5]}, "doubts": ["A single product has to lose its energy in collisions, so at a reactor's low pressure the rate can be far lower, or the product may fall apart in another way."], "run_times": ["search over shapes, conformers and spins, with the learned potential OrbMol-v2, 2 runs (47 to 51 atoms): 384 to 395 s each on 16 vCPUs (AMD EPYC).", "ωB97X-D3(BJ) relaxations and vibrations, and single points in four functionals, in PySCF, 2 runs (47 to 51 atoms): 9,578 to 16,744 s each on 32 vCPUs (AMD EPYC, Intel Xeon).", "search over shapes, conformers and spins, with the learned potential OrbMol-v2 (4 atoms): 12 s on 4 vCPUs (AMD EPYC).", "ωB97X-D3(BJ) relaxations and vibrations, and single points in four functionals, in PySCF (4 atoms): 16 s on 4 vCPUs (AMD EPYC).", "search for a reaction's path, with the learned potential OrbMol-v2 (51 atoms): 1,714 s on 16 vCPUs (Intel Xeon).", "ωB97X-D3(BJ) saddle search and vibrations, and single points in four functionals, in PySCF (51 atoms): 11,971 s on 32 vCPUs (AMD EPYC).", "search for a reaction's path, with the learned potential OrbMol-v2 (51 atoms): 2,622 s on 32 vCPUs (AMD EPYC)."]}